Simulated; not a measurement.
{"series": "Adsorption of the hydrides of Si, P, S and Cl on amorphous HfO₂ with 6.7 OH per nm², beyond DFT", "what_changes": "the element", "about": "These values are gathered from the members' own records, and the series may have further members that aren't given here. A pair of members is compared in the methods that have both. The methods disagree on it if two put it in opposite orders, each by more than any stated margin, and it's otherwise too close to tell if one is within that margin. Signs are counted likewise. A percentage is null where the mean size is within the margin. Agreement between methods doesn't show that they're right.", "quantities": [{"quantity": "adsorption energy, in eV", "methods_and_checks": ["Plane-wave PAW DFT, with one adsorbate in a periodic slab's cell. A learned potential proposed the poses, r²SCAN+rVV10 relaxed the best, and the other functionals took its lowest structure, which they relaxed again on metals and left as it was elsewhere, so another form may be lower in them. Each value is for the lowest structure found in which the adsorbate stays whole, counted from the clean slab and the free adsorbate, and is negative for binding. A member that reacted in every start, or in effect in its lowest structure, is missing. Reactions weren't searched for and no barrier was calculated, so a member with no remark on a lower product may be only metastable too. Members can also differ in their cell, as each one's coverage shows, and unlike surfaces in their slab's thickness and in how fully they're ended. The methods beyond DFT are single points on r²SCAN+rVV10's structures. The RPA takes the whole slab and PBEsol's orbitals, and rSE adds renormalised single excitations. A CCSD(T)-corrected value is RPA+rSE's on the slab, or failing that r²SCAN+rVV10's, plus CCSD(T)'s difference from it on a capped cluster."], "members": [{"member": "SiH4", "note": "0.8 per nm²; H partly bonded to the surface's Hf at 2.63 Å, reaching below the outermost atoms; in r²SCAN+rVV10 its class is unchecked against measurements; in RPA+rSE its class is unchecked against measurements", "RPA+rSE": -0.41, "RPA": -0.26, "r²SCAN+rVV10": -0.4, "rev-vdW-DF2": -0.33, "RPBE-D3": -0.39, "HSE06-D3": -0.51, "ωB97M-V": -0.45}, {"member": "PH3", "note": "0.8 per nm²; P bonded to the surface's Hf at 2.98 Å, reaching below the outermost atoms; in r²SCAN+rVV10 its class is unchecked against measurements; in RPA+rSE its class is unchecked against measurements", "RPA+rSE": -0.62, "RPA": -0.46, "r²SCAN+rVV10": -0.59, "rev-vdW-DF2": -0.5, "RPBE-D3": -0.53, "HSE06-D3": -0.7, "ωB97M-V": -0.61}, {"member": "H2S", "note": "0.8 per nm²; S bonded to the surface's Hf at 3.04 Å, reaching below the outermost atoms; in r²SCAN+rVV10 its class is unchecked against measurements; in RPA+rSE its class is unchecked against measurements", "RPA+rSE": -0.65, "RPA": -0.49, "r²SCAN+rVV10": -0.63, "rev-vdW-DF2": -0.55, "RPBE-D3": -0.56, "HSE06-D3": -0.7, "ωB97M-V": -0.65}, {"member": "HCl", "note": "0.8 per nm²; hydrogen-bonded; the search also met a lower product of a reaction, at -1.62 eV in r²SCAN+rVV10; in r²SCAN+rVV10 its class is unchecked against measurements; in RPA+rSE its class is unchecked against measurements", "RPA+rSE": -0.44, "RPA": -0.33, "r²SCAN+rVV10": -0.58, "rev-vdW-DF2": -0.53, "RPBE-D3": -0.58, "HSE06-D3": -0.59, "ωB97M-V": -0.43}], "agreement": {"margin": 0.05, "all methods": {"on_each_member's_sign": {"agree": 4, "disagree": 0}, "on_each_pair's_order": {"agree": 2, "disagree": 0, "too_close_to_tell": 4}}, "RPA against RPA+rSE": {"on_each_member's_sign": {"agree": 4, "disagree": 0}, "on_each_pair's_order": {"agree": 4, "disagree": 0, "too_close_to_tell": 2}, "mean_difference": 0.145, "mean_absolute_difference_as_percent_of_the_mean_size": 27.4, "mean_absolute_difference_in_changes_between_members_as_percent_of_their_mean_size": 17.8}, "r²SCAN+rVV10 against RPA+rSE": {"on_each_member's_sign": {"agree": 4, "disagree": 0}, "on_each_pair's_order": {"agree": 2, "disagree": 0, "too_close_to_tell": 4}, "mean_difference": -0.02, "mean_absolute_difference_as_percent_of_the_mean_size": 9.4, "mean_absolute_difference_in_changes_between_members_as_percent_of_their_mean_size": 57.8}, "rev-vdW-DF2 against RPA+rSE": {"on_each_member's_sign": {"agree": 4, "disagree": 0}, "on_each_pair's_order": {"agree": 2, "disagree": 0, "too_close_to_tell": 4}, "mean_difference": 0.0525, "mean_absolute_difference_as_percent_of_the_mean_size": 18.4, "mean_absolute_difference_in_changes_between_members_as_percent_of_their_mean_size": 72.2}, "RPBE-D3 against RPA+rSE": {"on_each_member's_sign": {"agree": 4, "disagree": 0}, "on_each_pair's_order": {"agree": 2, "disagree": 0, "too_close_to_tell": 4}, "mean_difference": 0.015, "mean_absolute_difference_as_percent_of_the_mean_size": 16.0, "mean_absolute_difference_in_changes_between_members_as_percent_of_their_mean_size": 84.4}, "HSE06-D3 against RPA+rSE": {"on_each_member's_sign": {"agree": 4, "disagree": 0}, "on_each_pair's_order": {"agree": 4, "disagree": 0, "too_close_to_tell": 2}, "mean_difference": -0.095, "mean_absolute_difference_as_percent_of_the_mean_size": 17.9, "mean_absolute_difference_in_changes_between_members_as_percent_of_their_mean_size": 35.6}, "ωB97M-V against RPA+rSE": {"on_each_member's_sign": {"agree": 4, "disagree": 0}, "on_each_pair's_order": {"agree": 4, "disagree": 0, "too_close_to_tell": 2}, "mean_difference": -0.005, "mean_absolute_difference_as_percent_of_the_mean_size": 2.8, "mean_absolute_difference_in_changes_between_members_as_percent_of_their_mean_size": 17.8}}}]}